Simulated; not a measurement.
{"series": "The (112) films of Al3Hf (D022)", "what_changes": "the thickness", "about": "These values are gathered from the members' own records, and the series may have further members that aren't given here. A pair of members is compared in the methods that have both. The methods disagree on it if two put it in opposite orders, each by more than any stated margin, and it's otherwise too close to tell if one is within that margin. Signs are counted likewise. A percentage is null where the mean size is within the margin. Agreement between methods doesn't show that they're right.", "quantities": [{"quantity": "the ballistic conductance per area along [11-1], in 1/(fΩ m²)", "methods_and_checks": ["Plane-wave DFT in VASP, for perfect, free-standing cuts through the crystal, relaxed in r²SCAN in their shortest repeat, and scaled to each other method's lattice. PBEsol+SOC has spin–orbit coupling. Sizes are nominal. The ballistic conductance counts the open channels at 300 K, and isn't a resistivity. It hasn't been checked against measurements."], "members": [{"member": "0.23 nm, of Al3Hf", "note": "The density hadn't fully settled in the relaxation's last step, so the structure and the moments that are listed with it are less sure. It has moments in r²SCAN, unlike the bulk in these runs. r²SCAN tends to overestimate a metal's moments, so they may be too large or spurious. The methods differ by over half on the largest moment, which is part of their spread. PBEsol's state has some spin, which PBEsol+SOC leaves out, so their difference needn't have the size, or even the sign, of spin–orbit coupling's own effect.", "r²SCAN": 0.918, "PBEsol": 1.1, "RPBE": 0.981, "PBEsol+SOC": 1.1}, {"member": "0.47 nm, of Al6Hf2", "r²SCAN": 0.361, "PBEsol": 0.352, "RPBE": 0.347, "PBEsol+SOC": 0.351}, {"member": "0.70 nm, of Al9Hf3", "r²SCAN": 0.43, "PBEsol": 0.456, "RPBE": 0.429, "PBEsol+SOC": 0.426}, {"member": "0.94 nm, of Al12Hf4", "r²SCAN": 0.408, "PBEsol": 0.417, "RPBE": 0.406, "PBEsol+SOC": 0.404}, {"member": "1.17 nm, of Al15Hf5", "r²SCAN": 0.423, "PBEsol": 0.429, "RPBE": 0.414, "PBEsol+SOC": 0.397}, {"member": "1.41 nm, of Al18Hf6", "r²SCAN": 0.354, "PBEsol": 0.369, "RPBE": 0.356, "PBEsol+SOC": 0.347}, {"member": "1.88 nm, of Al24Hf8", "r²SCAN": 0.335, "PBEsol": 0.344, "RPBE": 0.344, "PBEsol+SOC": 0.326}, {"member": "2.35 nm, of Al30Hf10", "r²SCAN": 0.334, "PBEsol": 0.34, "RPBE": 0.335, "PBEsol+SOC": 0.327}, {"member": "3.05 nm, of Al39Hf13", "r²SCAN": 0.331, "PBEsol": 0.333, "RPBE": 0.327, "PBEsol+SOC": 0.326}], "agreement": {"margin": 0.01, "all methods": {"on_each_member's_sign": {"agree": 9, "disagree": 0}, "on_each_pair's_order": {"agree": 29, "disagree": 0, "too_close_to_tell": 7}}, "PBEsol against r²SCAN": {"on_each_member's_sign": {"agree": 9, "disagree": 0}, "on_each_pair's_order": {"agree": 30, "disagree": 0, "too_close_to_tell": 6}, "mean_difference": 0.0273, "mean_absolute_difference_as_percent_of_the_mean_size": 6.8, "mean_absolute_difference_in_changes_between_members_as_percent_of_their_mean_size": 29.9}, "RPBE against r²SCAN": {"on_each_member's_sign": {"agree": 9, "disagree": 0}, "on_each_pair's_order": {"agree": 29, "disagree": 0, "too_close_to_tell": 7}, "mean_difference": 0.005, "mean_absolute_difference_as_percent_of_the_mean_size": 2.7, "mean_absolute_difference_in_changes_between_members_as_percent_of_their_mean_size": 13.2}, "PBEsol+SOC against r²SCAN": {"on_each_member's_sign": {"agree": 9, "disagree": 0}, "on_each_pair's_order": {"agree": 30, "disagree": 0, "too_close_to_tell": 6}, "mean_difference": 0.0122, "mean_absolute_difference_as_percent_of_the_mean_size": 6.5, "mean_absolute_difference_in_changes_between_members_as_percent_of_their_mean_size": 30.1}}}, {"quantity": "the ballistic conductance per area along [1-10], in 1/(fΩ m²)", "methods_and_checks": ["Plane-wave DFT in VASP, for perfect, free-standing cuts through the crystal, relaxed in r²SCAN in their shortest repeat, and scaled to each other method's lattice. PBEsol+SOC has spin–orbit coupling. Sizes are nominal. The ballistic conductance counts the open channels at 300 K, and isn't a resistivity. It hasn't been checked against measurements."], "members": [{"member": "0.23 nm, of Al3Hf", "note": "The density hadn't fully settled in the relaxation's last step, so the structure and the moments that are listed with it are less sure. It has moments in r²SCAN, unlike the bulk in these runs. r²SCAN tends to overestimate a metal's moments, so they may be too large or spurious. The methods differ by over half on the largest moment, which is part of their spread. PBEsol's state has some spin, which PBEsol+SOC leaves out, so their difference needn't have the size, or even the sign, of spin–orbit coupling's own effect.", "r²SCAN": 0.546, "PBEsol": 0.439, "RPBE": 0.407, "PBEsol+SOC": 0.45}, {"member": "0.47 nm, of Al6Hf2", "r²SCAN": 0.369, "PBEsol": 0.374, "RPBE": 0.369, "PBEsol+SOC": 0.368}, {"member": "0.70 nm, of Al9Hf3", "r²SCAN": 0.53, "PBEsol": 0.53, "RPBE": 0.511, "PBEsol+SOC": 0.489}, {"member": "0.94 nm, of Al12Hf4", "r²SCAN": 0.353, "PBEsol": 0.355, "RPBE": 0.352, "PBEsol+SOC": 0.347}, {"member": "1.17 nm, of Al15Hf5", "r²SCAN": 0.353, "PBEsol": 0.353, "RPBE": 0.347, "PBEsol+SOC": 0.337}, {"member": "1.41 nm, of Al18Hf6", "r²SCAN": 0.348, "PBEsol": 0.348, "RPBE": 0.338, "PBEsol+SOC": 0.331}, {"member": "1.88 nm, of Al24Hf8", "r²SCAN": 0.302, "PBEsol": 0.304, "RPBE": 0.307, "PBEsol+SOC": 0.275}, {"member": "2.35 nm, of Al30Hf10", "r²SCAN": 0.304, "PBEsol": 0.299, "RPBE": 0.289, "PBEsol+SOC": 0.283}, {"member": "3.05 nm, of Al39Hf13", "r²SCAN": 0.304, "PBEsol": 0.299, "RPBE": 0.294, "PBEsol+SOC": 0.288}], "agreement": {"margin": 0.01, "all methods": {"on_each_member's_sign": {"agree": 9, "disagree": 0}, "on_each_pair's_order": {"agree": 29, "disagree": 2, "too_close_to_tell": 5}}, "PBEsol against r²SCAN": {"on_each_member's_sign": {"agree": 9, "disagree": 0}, "on_each_pair's_order": {"agree": 29, "disagree": 1, "too_close_to_tell": 6}, "mean_difference": -0.012, "mean_absolute_difference_as_percent_of_the_mean_size": 3.7, "mean_absolute_difference_in_changes_between_members_as_percent_of_their_mean_size": 27.0}, "RPBE against r²SCAN": {"on_each_member's_sign": {"agree": 9, "disagree": 0}, "on_each_pair's_order": {"agree": 29, "disagree": 1, "too_close_to_tell": 6}, "mean_difference": -0.0217, "mean_absolute_difference_as_percent_of_the_mean_size": 6.0, "mean_absolute_difference_in_changes_between_members_as_percent_of_their_mean_size": 37.2}, "PBEsol+SOC against r²SCAN": {"on_each_member's_sign": {"agree": 9, "disagree": 0}, "on_each_pair's_order": {"agree": 29, "disagree": 1, "too_close_to_tell": 6}, "mean_difference": -0.0268, "mean_absolute_difference_as_percent_of_the_mean_size": 7.1, "mean_absolute_difference_in_changes_between_members_as_percent_of_their_mean_size": 28.6}}}, {"quantity": "the excess energy over the bulk and any surplus element, for the nominal surface, as a mean of both faces, in J/m²", "methods_and_checks": ["Plane-wave DFT in VASP, for perfect, free-standing cuts through the crystal, relaxed in r²SCAN in their shortest repeat, and scaled to each other method's lattice. PBEsol+SOC has spin–orbit coupling. Sizes are nominal. The ballistic conductance counts the open channels at 300 K, and isn't a resistivity. It hasn't been checked against measurements."], "members": [{"member": "0.23 nm, of Al3Hf", "note": "The density hadn't fully settled in the relaxation's last step, so the structure and the moments that are listed with it are less sure. It has moments in r²SCAN, unlike the bulk in these runs. r²SCAN tends to overestimate a metal's moments, so they may be too large or spurious. The methods differ by over half on the largest moment, which is part of their spread. PBEsol's state has some spin, which PBEsol+SOC leaves out, so their difference needn't have the size, or even the sign, of spin–orbit coupling's own effect.", "r²SCAN": 1.71, "PBEsol": 1.76, "RPBE": 1.46}, {"member": "0.47 nm, of Al6Hf2", "r²SCAN": 1.43, "PBEsol": 1.51, "RPBE": 1.21}, {"member": "0.70 nm, of Al9Hf3", "r²SCAN": 1.68, "PBEsol": 1.74, "RPBE": 1.44}, {"member": "0.94 nm, of Al12Hf4", "r²SCAN": 1.62, "PBEsol": 1.68, "RPBE": 1.38}, {"member": "1.17 nm, of Al15Hf5", "r²SCAN": 1.64, "PBEsol": 1.7, "RPBE": 1.4}, {"member": "1.41 nm, of Al18Hf6", "r²SCAN": 1.64, "PBEsol": 1.7, "RPBE": 1.4}, {"member": "1.88 nm, of Al24Hf8", "r²SCAN": 1.64, "PBEsol": 1.7, "RPBE": 1.4}, {"member": "2.35 nm, of Al30Hf10", "r²SCAN": 1.64, "PBEsol": 1.7, "RPBE": 1.4}, {"member": "3.05 nm, of Al39Hf13", "r²SCAN": 1.64, "PBEsol": 1.7, "RPBE": 1.4}], "agreement": {"margin": 0.03, "all methods": {"on_each_member's_sign": {"agree": 9, "disagree": 0}, "on_each_pair's_order": {"agree": 20, "disagree": 0, "too_close_to_tell": 16}}, "PBEsol against r²SCAN": {"on_each_member's_sign": {"agree": 9, "disagree": 0}, "on_each_pair's_order": {"agree": 20, "disagree": 0, "too_close_to_tell": 16}, "mean_difference": 0.0611, "mean_absolute_difference_as_percent_of_the_mean_size": 3.8, "mean_absolute_difference_in_changes_between_members_as_percent_of_their_mean_size": 9.2}, "RPBE against r²SCAN": {"on_each_member's_sign": {"agree": 9, "disagree": 0}, "on_each_pair's_order": {"agree": 20, "disagree": 0, "too_close_to_tell": 16}, "mean_difference": -0.239, "mean_absolute_difference_as_percent_of_the_mean_size": 14.7, "mean_absolute_difference_in_changes_between_members_as_percent_of_their_mean_size": 9.2}}}]}